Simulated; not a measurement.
{"formula": "CmB3O6", "space_group": "C2/c", "property": "magnetic ground state among collinear orders", "method": {"name": "r²SCAN", "program": "dft", "known_error": "On compounds of Ce, Yb and the actinides in our tests, it told rightly whether a magnet has a net moment or is an antiferromagnet in 29 of 41, and gave moments to 30 of 43 that have no magnetic order."}, "notes": ["The moments are spins alone, and a site's is that within a sphere whose radius is about 0.4 of its atom's shortest bond.", "The values with spin–orbit coupling rest on a further run, with no atom moved and the spins started along c. All the others leave it out.", "Nearly all the compounds of Cm from which the hull is built are copies of like elements' compounds, so a missing competing phase is likelier than usual.", "The gap in r²SCAN is typically 20 to 30% too narrow, by our tests.", "With spin–orbit coupling a gap in r²SCAN is usually too narrow, so it needn't be nearer the real one than the gap without."], "caution": "Some of these results are doubtful; see the notes after them.", "structure": {"cell": {"a": 9.788, "b": 8.096, "c": 6.351, "beta": 126.61}, "sites": [["Cm", "4e", 0, 0.2011, 0.25], ["B", "4e", 0, 0.7791, 0.25], ["B", "8f", 0.2256, 0.4335, 0.085], ["O", "8f", 0.1019, 0.3131, 0.9929], ["O", "8f", 0.1054, 0.112, 0.7115], ["O", "8f", 0.2005, 0.411, 0.5027]], "relaxed_in": "r²SCAN", "starting_structure": "a guess, made by putting other elements into another crystal's structure, with its cell estimated from like compounds, by learned potentials and a fit to DFT's volumes"}, "values": {"magnetic_order": "antiferromagnetic", "kind_of_order_is_decided_in_this_method": true, "net_moment_μB_per_formula_unit": 0.0, "site_moments_μB": {"Cm": [6.46, -6.46]}, "with_spin_orbit": {"sizes_of_spin_moments_μB": {"Cm": 6.28}}, "without_it_on_the_same_k_points": {"sizes_of_spin_moments_μB": {"Cm": 6.46}}, "list_of_orders": [{"order": "spins opposed in all of the Cm–Cm pairs at 4.02 Å, none at 4.55 Å and 2/3 at 6.35 Å", "energy_meV_per_magnetic_atom": -1.7}, {"order": "the ground state's order (spins opposed in all of the Cm–Cm pairs at 4.02 Å, all at 4.55 Å and none at 6.35 Å)", "energy_meV_per_magnetic_atom": -1.7}, {"order": "spins opposed in all of the Cm–Cm pairs at 4.02 Å, half at 4.55 Å and 2/3 at 6.35 Å", "energy_meV_per_magnetic_atom": -1.6}, {"order": "spins opposed in half of the Cm–Cm pairs at 4.02 Å, none at 4.55 Å and 1/3 at 6.35 Å", "energy_meV_per_magnetic_atom": -0.9}, {"order": "parallel spins", "energy_meV_per_magnetic_atom": 0}]}, "ground_state": {"method": "r²SCAN", "program": "dft", "energy_above_hull_meV_per_atom": 16}, "notes_on_the_results": {"notes": ["By their coarse meshes of k-points, the list's energies can be several meV off.", "The crystal lies 16 meV per atom above another structure of this formula, one built by analogy with a form of NdB₃O₆, in space group Pnma.", "Spins are opposed in all of the Cm–Cm pairs at 4.02 Å and in all at 4.55 Å. The spins form alternating (001) layers, 2.5 Å apart.", "This is the lowest state found from ten collinear starts. The list's distances and energies, per Cm, are from rougher runs with fewer k-points, on the structure relaxed from parallel spins. With the full k-points, and relaxed only where that promised a gain, this state lies 1.7 meV per Cm below parallel spins. Relaxing this order promised next to no gain, so its structure is the one to which the parallel start relaxed. The list leaves out further states, from −0.8 up."]}}